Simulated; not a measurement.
{"step": "CH3CHNCH3* → CH3CNCH3* + H*", "face": "MnP-type RhSi(011)", "method": "r²SCAN+rVV10 single points in two plane-wave PAW programs, our DFT code and VASP 6.6.1 (at 600 eV, mostly on its GW or hard potentials, with real-space projectors and from a rough start in RPBE), on a saddle and the minima on its two sides, as rev-vdW-DF2 made them from a learned potential's path. They share the slab of 96 atoms, the k-mesh and the smearing. Both values are without spin, so that they can be compared. rev-vdW-DF2 found no moment at the saddle, though r²SCAN may have a lower, magnetic state. The minima needn't be the lowest states of the reactants and products, and a star marks what is adsorbed. This tests the programs, and says nothing of the functional's own error.", "bonded": {"before": "C to 1 Rh; N to 1 Si", "top": "C to 1 Rh; H to 1 Si; N to 1 Si", "after": "C to 1 Rh; H to 1 Si; N to 1 Si"}, "top_above_the_minimum_before_it_eV": {"our DFT code": 0.334, "VASP": 0.331, "difference": "0.003 eV, 0.9% of their mean size"}, "top_above_the_minimum_after_it_eV": {"our DFT code": 0.924, "VASP": 0.926, "difference": "0.002 eV, 0.2% of their mean size"}, "run_times": ["r²SCAN+rVV10 single point on a slab in our DFT code, with a search for lower electronic states, 3 runs (107 atoms): 172 to 208 s each on 16 vCPUs (AMD EPYC, Intel Xeon)."]}